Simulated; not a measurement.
{"formula": "Ti7As4", "space_group": "C2/m", "property": "magnetic ground state among collinear orders", "method": {"name": "r²SCAN", "program": "dft", "known_error": "On metals with no moment on V to Ni or in an f shell in our tests, it told rightly whether a magnet has a net moment or is an antiferromagnet in 4 of 7, gave moments to 7 of 18 that have no magnetic order, and made weak magnets' moments several times too large. Its competing phases and elements may have used any of our builds. Put on one zero, their energies agreed within 0.13 meV per atom in nine of ten, but about one magnetic run in fifty ended in another state."}, "notes": ["The moments are spins alone, and a site's is that within a sphere whose radius is about 0.4 of its atom's shortest bond.", "A label such as Ti3 counts that element's sites, in the structure's order."], "caution": "Some of these results are doubtful; see the notes after them.", "structure": {"cell": {"a": 15.097, "b": 3.497, "c": 13.923, "beta": 104.61}, "sites": [["Ti", "2a", 0, 0, 0], ["Ti", "2d", 0, 0.5, 0.5], ["Ti", "4i", 0.0027, 0, 0.6594], ["Ti", "4i", 0.182, 0, 0.5426], ["Ti", "4i", 0.1968, 0, 0.3058], ["Ti", "4i", 0.2073, 0, 0.7942], ["Ti", "4i", 0.3379, 0, 0.0338], ["Ti", "4i", 0.4283, 0, 0.8288], ["As", "4i", 0.0614, 0, 0.8476], ["As", "4i", 0.1775, 0, 0.1078], ["As", "4i", 0.3698, 0, 0.3421], ["As", "4i", 0.3724, 0, 0.604]], "relaxed_in": "r²SCAN", "starting_structure": "a guess, made by putting other elements into another crystal's structure, and relaxing or resizing it with learned potentials"}, "values": {"magnetic_order": "antiferromagnetic", "kind_of_order_is_decided_in_this_method": false, "net_moment_μB_per_formula_unit": 0.0, "site_moments_μB": {"Ti3": [0.22, -0.22], "Ti5": [0.06, -0.06], "Ti6": [0.14, -0.14], "Ti7": [0.1, -0.1], "Ti8": [0.24, -0.24]}, "list_of_orders": [{"order": "the ground state's order (spins opposed in all of the Ti6–Ti8 pairs at 3.25 Å, all of the Ti3–Ti3 pairs at 4.42 Å and all of the Ti8–Ti8 pairs at 4.71 Å)", "energy_meV_per_magnetic_atom": -1.9}, {"order": "spins opposed in all of the Ti6–Ti8 pairs at 3.25 Å, all of the Ti3–Ti3 pairs at 4.42 Å and none of the Ti8–Ti8 pairs at 4.71 Å", "energy_meV_per_magnetic_atom": -1.6}, {"order": "spins opposed in none of the Ti6–Ti8 pairs at 3.25 Å, all of the Ti3–Ti3 pairs at 4.42 Å and all of the Ti8–Ti8 pairs at 4.71 Å", "energy_meV_per_magnetic_atom": -1.4}, {"order": "parallel spins (0.2 μB on only 1/3 of the Ti)", "energy_meV_per_magnetic_atom": 0}]}, "ground_state": {"method": "r²SCAN", "program": "dft", "energy_above_hull_meV_per_atom": 6}, "notes_on_the_results": {"notes": ["By their coarse meshes of k-points, the list's energies can be several meV off.", "The magnetic order is undecided, since the lowest states are too close to rank with confidence. One of them has a net moment of 0.8 μB per formula unit, and the values are for another. Spins are parallel out to 3.18 Å, and opposed in all of the Ti6–Ti8 pairs at 3.25 Å and in none of the Ti3–Ti8 pairs at 3.35 Å. DFT often gives a metal weak moments that the real one lacks, so this one's may not be real.", "This is the lowest state found from 13 collinear starts. The list's distances and energies, per magnetic atom, are from rougher runs with fewer k-points, on the structure relaxed from parallel spins. With the full k-points, and relaxed only where that promised a gain, this state lies 1.3 meV per magnetic atom below parallel spins. Relaxing this order promised next to no gain, so its structure is the one to which the parallel start relaxed. The list leaves out further states, from −1.1 up. The atoms that count as magnetic here are 3/7 of the Ti."]}}